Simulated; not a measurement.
{"series": "Reactions of Ru(dmbd)(CO)2 at models of a dielectric's sites", "what_changes": "the site", "about": "These values are gathered from the members' own records, and the series may have further members that aren't given here. A pair of members is compared in the methods that have both. The methods disagree on it if two put it in opposite orders, each by more than any stated margin, and it's otherwise too close to tell if one is within that margin. Signs are counted likewise. A percentage is null where the mean size is within the margin. Agreement between methods doesn't show that they're right.", "quantities": [{"quantity": "the reaction's enthalpy at 298 K, in kJ/mol", "methods_and_checks": ["Single points in def2-TZVPD in PySCF, on ωB97X-D3(BJ) structures (or in a few cases ωB97X-V's) that the learned potential OrbMol-v2 proposed, with harmonic thermal terms. Each is one reaction of free molecules in the gas, which was listed by rule, and the pair may react faster in another way. Against measurements on small molecules, ωB97M-V missed three of our five marks. Its reaction enthalpies are off by 7 kJ/mol on average (8%) in 27 cases with no transition metal, which passed, and by 20 (24%) in 14 with one, which missed. Its 16 rates of abstraction are off threefold on average, which passed. Its 12 other rates are off twentyfold, and their changes between like cases by 106%, which missed. The worst are its only two of transition metals: Ti(NMe2)4 with NH3 is ten million times too slow, for no known reason, and Fe(CO)4 with H2, which changes spin, 20,000 times too fast. Its 20 activation energies are off by 7 kJ/mol (42%), which missed. In that order CCSD(T), which lacks that Ti case, is off by 6%, 16%, elevenfold, eightfold and 21%. Four more cases have no calculated rate. Nearly all the rates are of silanes and germanes, and none is of Mo, W, Ru, Rh or Ir, nor of an exchange between centres, a silylation, an addition to an oxo or a transfer of O. The second reactant is a small molecule that stands for one site of a surface, and its other groups only cap the bonds that would go on into the solid. It's free in the gas, so it lacks the solid's stiffness, crowding and neighbouring sites, and a cap that bends round and binds can set a value or a trend. Each molecule is taken as a monomer, though some dimerise, as many of Al's do. No site's model was checked against a measurement on a surface. So a small difference between two sites may be chance."], "members": [{"member": "a methyl (a low-k SiOCH, as Si(CH3)(OSiH3)3), at its Si–CH3: Ru(dmbd)(CO)2 + Si(CH3)(OSiH3)3 → Ru(Si(OSiH3)3)(dmbd)(CH3)(CO)2 (dmbd is 2,3-dimethylbutadiene, C6H10)", "note": "Ru(dmbd)(CO)2 is a fragment of the precursor Ru(dmbd)(CO)3, and the cost of making it is left out. Its own record has doubts.", "ωB97M-V": -29.2, "PW6B95-D3(BJ)": -16.7, "PBE0-D3(BJ)": -22.2, "r²SCAN-D4": -16.9}, {"member": "a phenolic hydroxyl (an oxidised carbon mask, or a resist, as C6H5OH), at its H–OC6H5: Ru(dmbd)(CO)2 + C6H5OH → RuH(OC6H5)(dmbd)(CO)2 (dmbd is 2,3-dimethylbutadiene, C6H10)", "note": "Ru(dmbd)(CO)2 is a fragment of the precursor Ru(dmbd)(CO)3, and the cost of making it is left out. Its own record has doubts.", "ωB97M-V": -35.5, "PW6B95-D3(BJ)": -25.2, "PBE0-D3(BJ)": -17.1, "r²SCAN-D4": -37.8}, {"member": "a silanol on nitride (silicon nitride, as Si(OH)(NH2)3), at its H–OSi(NH2)3: Ru(dmbd)(CO)2 + Si(OH)(NH2)3 → RuH(OSi(NH2)3)(dmbd)(CO)2 (dmbd is 2,3-dimethylbutadiene, C6H10)", "note": "Ru(dmbd)(CO)2 is a fragment of the precursor Ru(dmbd)(CO)3, and the cost of making it is left out. In the product the new group has bent back and binds the metal again (Ru–N 2.17 Å, order 0.44), which lowers its enthalpy and entropy. A surface may not allow that, unless it's by a neighbouring group of the site itself. Its own record has other doubts.", "ωB97M-V": -67.6, "PW6B95-D3(BJ)": -59.2, "PBE0-D3(BJ)": -52.6, "r²SCAN-D4": -72.2}, {"member": "a silazane ring of two Si (silicon nitride, as cyclo[NHSiH2NHSiH2]), at its H–cyclo[NSiH2NHSiH2]: Ru(dmbd)(CO)2 + cyclo[NHSiH2NHSiH2] → RuH(cyclo[NSiH2NHSiH2])(dmbd)(CO)2 (dmbd is 2,3-dimethylbutadiene, C6H10)", "note": "Ru(dmbd)(CO)2 is a fragment of the precursor Ru(dmbd)(CO)3, and the cost of making it is left out. The pair has a bound form at -125 kJ/mol in ωB97M-V, far under both the free reactants and the products. Unless only a cap holds that, the molecule may stay on the site instead, or react in another way. Its own record has other doubts.", "ωB97M-V": -4.3, "PW6B95-D3(BJ)": 7.1, "PBE0-D3(BJ)": 8.9, "r²SCAN-D4": -0.5}, {"member": "an amino group (silicon nitride, as Si(NH2)4), at its H–NHSi(NH2)3: Ru(dmbd)(CO)2 + Si(NH2)4 → RuH(NHSi(NH2)3)(dmbd)(CO)2 (dmbd is 2,3-dimethylbutadiene, C6H10)", "note": "Ru(dmbd)(CO)2 is a fragment of the precursor Ru(dmbd)(CO)3, and the cost of making it is left out. In the product the new group has bent back and binds the metal again (Ru–N 2.18 Å, order 0.41), which lowers its enthalpy and entropy. A surface may not allow that, unless it's by a neighbouring group of the site itself. Its own record has other doubts.", "ωB97M-V": -34.6, "PW6B95-D3(BJ)": -27.4, "PBE0-D3(BJ)": -23.3, "r²SCAN-D4": -37.3}, {"member": "an amino group on oxide (silicon oxynitride, as Si(NH2)(OSiH3)3), at its H–NHSi(OSiH3)3: Ru(dmbd)(CO)2 + Si(NH2)(OSiH3)3 → RuH(NHSi(OSiH3)3)(dmbd)(CO)2 (dmbd is 2,3-dimethylbutadiene, C6H10)", "note": "Ru(dmbd)(CO)2 is a fragment of the precursor Ru(dmbd)(CO)3, and the cost of making it is left out.", "ωB97M-V": -13.4, "PW6B95-D3(BJ)": -3.8, "PBE0-D3(BJ)": 3.9, "r²SCAN-D4": -5.4}, {"member": "an imide bridge (silicon nitride, as SiH3NHSiH3), at its H–N(SiH3)2: Ru(dmbd)(CO)2 + SiH3NHSiH3 → RuH(N(SiH3)2)(dmbd)(CO)2 (dmbd is 2,3-dimethylbutadiene, C6H10)", "note": "Ru(dmbd)(CO)2 is a fragment of the precursor Ru(dmbd)(CO)3, and the cost of making it is left out. In the product the new group has bent back and binds the metal again (Ru–H 1.78 Å, order 0.37), which lowers its enthalpy and entropy. A surface may not allow that, unless it's by a neighbouring group of the site itself. Its own record has other doubts.", "ωB97M-V": -25.8, "PW6B95-D3(BJ)": -17.2, "PBE0-D3(BJ)": -13.1, "r²SCAN-D4": -22.3}], "agreement": {"margin": 4.0, "all methods": {"on_each_member's_sign": {"agree": 5, "disagree": 1, "too_close_to_tell": 1}, "on_each_pair's_order": {"agree": 16, "disagree": 2, "too_close_to_tell": 3}}, "PW6B95-D3(BJ) against ωB97M-V": {"on_each_member's_sign": {"agree": 5, "disagree": 1, "too_close_to_tell": 1}, "on_each_pair's_order": {"agree": 19, "disagree": 0, "too_close_to_tell": 2}, "mean_difference": 9.71, "mean_absolute_difference_as_percent_of_the_mean_size": 32.3, "mean_absolute_difference_in_changes_between_members_as_percent_of_their_mean_size": 9.7}, "PBE0-D3(BJ) against ωB97M-V": {"on_each_member's_sign": {"agree": 5, "disagree": 1, "too_close_to_tell": 1}, "on_each_pair's_order": {"agree": 16, "disagree": 1, "too_close_to_tell": 4}, "mean_difference": 13.6, "mean_absolute_difference_as_percent_of_the_mean_size": 45.1, "mean_absolute_difference_in_changes_between_members_as_percent_of_their_mean_size": 20.0}, "r²SCAN-D4 against ωB97M-V": {"on_each_member's_sign": {"agree": 6, "disagree": 0, "too_close_to_tell": 1}, "on_each_pair's_order": {"agree": 19, "disagree": 0, "too_close_to_tell": 2}, "mean_difference": 2.57, "mean_absolute_difference_as_percent_of_the_mean_size": 17.7, "mean_absolute_difference_in_changes_between_members_as_percent_of_their_mean_size": 32.2}}}, {"quantity": "the enthalpy of the fastest path's highest saddle over the free reactants at 298 K, in kJ/mol", "methods_and_checks": ["Single points in def2-TZVPD in PySCF, on ωB97X-D3(BJ) structures (or in a few cases ωB97X-V's) that the learned potential OrbMol-v2 proposed, with harmonic thermal terms. Each is one reaction of free molecules in the gas, which was listed by rule, and the pair may react faster in another way. Against measurements on small molecules, ωB97M-V missed three of our five marks. Its reaction enthalpies are off by 7 kJ/mol on average (8%) in 27 cases with no transition metal, which passed, and by 20 (24%) in 14 with one, which missed. Its 16 rates of abstraction are off threefold on average, which passed. Its 12 other rates are off twentyfold, and their changes between like cases by 106%, which missed. The worst are its only two of transition metals: Ti(NMe2)4 with NH3 is ten million times too slow, for no known reason, and Fe(CO)4 with H2, which changes spin, 20,000 times too fast. Its 20 activation energies are off by 7 kJ/mol (42%), which missed. In that order CCSD(T), which lacks that Ti case, is off by 6%, 16%, elevenfold, eightfold and 21%. Four more cases have no calculated rate. Nearly all the rates are of silanes and germanes, and none is of Mo, W, Ru, Rh or Ir, nor of an exchange between centres, a silylation, an addition to an oxo or a transfer of O. The second reactant is a small molecule that stands for one site of a surface, and its other groups only cap the bonds that would go on into the solid. It's free in the gas, so it lacks the solid's stiffness, crowding and neighbouring sites, and a cap that bends round and binds can set a value or a trend. Each molecule is taken as a monomer, though some dimerise, as many of Al's do. No site's model was checked against a measurement on a surface. So a small difference between two sites may be chance."], "members": [{"member": "a methyl (a low-k SiOCH, as Si(CH3)(OSiH3)3), at its Si–CH3: Ru(dmbd)(CO)2 + Si(CH3)(OSiH3)3 → Ru(Si(OSiH3)3)(dmbd)(CH3)(CO)2 (dmbd is 2,3-dimethylbutadiene, C6H10)", "note": "Ru(dmbd)(CO)2 is a fragment of the precursor Ru(dmbd)(CO)3, and the cost of making it is left out. Its own record has doubts.", "ωB97M-V": 25.4, "PW6B95-D3(BJ)": 27.2, "PBE0-D3(BJ)": 30.8, "r²SCAN-D4": 35.3}, {"member": "a phenolic hydroxyl (an oxidised carbon mask, or a resist, as C6H5OH), at its H–OC6H5: Ru(dmbd)(CO)2 + C6H5OH → RuH(OC6H5)(dmbd)(CO)2 (dmbd is 2,3-dimethylbutadiene, C6H10)", "note": "Ru(dmbd)(CO)2 is a fragment of the precursor Ru(dmbd)(CO)3, and the cost of making it is left out. Its own record has doubts.", "ωB97M-V": 66.9, "PW6B95-D3(BJ)": 80.7, "PBE0-D3(BJ)": 75.3, "r²SCAN-D4": 59.8}, {"member": "a silanol on nitride (silicon nitride, as Si(OH)(NH2)3), at its H–OSi(NH2)3: Ru(dmbd)(CO)2 + Si(OH)(NH2)3 → RuH(OSi(NH2)3)(dmbd)(CO)2 (dmbd is 2,3-dimethylbutadiene, C6H10)", "note": "Ru(dmbd)(CO)2 is a fragment of the precursor Ru(dmbd)(CO)3, and the cost of making it is left out. Its own record has doubts.", "ωB97M-V": 73.0, "PW6B95-D3(BJ)": 85.0, "PBE0-D3(BJ)": 82.7, "r²SCAN-D4": 71.6}, {"member": "a silazane ring of two Si (silicon nitride, as cyclo[NHSiH2NHSiH2]), at its H–cyclo[NSiH2NHSiH2]: Ru(dmbd)(CO)2 + cyclo[NHSiH2NHSiH2] → RuH(cyclo[NSiH2NHSiH2])(dmbd)(CO)2 (dmbd is 2,3-dimethylbutadiene, C6H10)", "note": "Ru(dmbd)(CO)2 is a fragment of the precursor Ru(dmbd)(CO)3, and the cost of making it is left out. Its own record has doubts.", "ωB97M-V": 55.8, "PW6B95-D3(BJ)": 68.2, "PBE0-D3(BJ)": 59.9, "r²SCAN-D4": 56.7}, {"member": "an amino group (silicon nitride, as Si(NH2)4), at its H–NHSi(NH2)3: Ru(dmbd)(CO)2 + Si(NH2)4 → RuH(NHSi(NH2)3)(dmbd)(CO)2 (dmbd is 2,3-dimethylbutadiene, C6H10)", "note": "Ru(dmbd)(CO)2 is a fragment of the precursor Ru(dmbd)(CO)3, and the cost of making it is left out. Its own record has doubts.", "ωB97M-V": 69.3, "PW6B95-D3(BJ)": 83.8, "PBE0-D3(BJ)": 76.5, "r²SCAN-D4": 69.6}, {"member": "an amino group on oxide (silicon oxynitride, as Si(NH2)(OSiH3)3), at its H–NHSi(OSiH3)3: Ru(dmbd)(CO)2 + Si(NH2)(OSiH3)3 → RuH(NHSi(OSiH3)3)(dmbd)(CO)2 (dmbd is 2,3-dimethylbutadiene, C6H10)", "note": "Ru(dmbd)(CO)2 is a fragment of the precursor Ru(dmbd)(CO)3, and the cost of making it is left out.", "ωB97M-V": 49.0, "PW6B95-D3(BJ)": 59.9, "PBE0-D3(BJ)": 57.0, "r²SCAN-D4": 53.8}, {"member": "an imide bridge (silicon nitride, as SiH3NHSiH3), at its H–N(SiH3)2: Ru(dmbd)(CO)2 + SiH3NHSiH3 → RuH(N(SiH3)2)(dmbd)(CO)2 (dmbd is 2,3-dimethylbutadiene, C6H10)", "note": "Ru(dmbd)(CO)2 is a fragment of the precursor Ru(dmbd)(CO)3, and the cost of making it is left out. Its own record has doubts.", "ωB97M-V": 48.5, "PW6B95-D3(BJ)": 60.2, "PBE0-D3(BJ)": 54.8, "r²SCAN-D4": 51.2}], "agreement": {"margin": 4.0, "all methods": {"on_each_member's_sign": {"agree": 7, "disagree": 0}, "on_each_pair's_order": {"agree": 16, "disagree": 0, "too_close_to_tell": 5}}, "PW6B95-D3(BJ) against ωB97M-V": {"on_each_member's_sign": {"agree": 7, "disagree": 0}, "on_each_pair's_order": {"agree": 18, "disagree": 0, "too_close_to_tell": 3}, "mean_difference": 11.0, "mean_absolute_difference_as_percent_of_the_mean_size": 19.9, "mean_absolute_difference_in_changes_between_members_as_percent_of_their_mean_size": 22.0}, "PBE0-D3(BJ) against ωB97M-V": {"on_each_member's_sign": {"agree": 7, "disagree": 0}, "on_each_pair's_order": {"agree": 17, "disagree": 0, "too_close_to_tell": 4}, "mean_difference": 7.01, "mean_absolute_difference_as_percent_of_the_mean_size": 12.7, "mean_absolute_difference_in_changes_between_members_as_percent_of_their_mean_size": 12.1}, "r²SCAN-D4 against ωB97M-V": {"on_each_member's_sign": {"agree": 7, "disagree": 0}, "on_each_pair's_order": {"agree": 16, "disagree": 0, "too_close_to_tell": 5}, "mean_difference": 1.44, "mean_absolute_difference_as_percent_of_the_mean_size": 7.0, "mean_absolute_difference_in_changes_between_members_as_percent_of_their_mean_size": 32.5}}}]}